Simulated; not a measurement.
{"series": "Adsorption of MgCp2 on hydroxylated (0001) faces of semiconductors", "what_changes": "the compound", "about": "These values are gathered from the members' own records, and the series may have further members that aren't given here. A pair of members is compared in the methods that have both. The methods disagree on it if two put it in opposite orders, each by more than any stated margin, and it's otherwise too close to tell if one is within that margin. Signs are counted likewise. A percentage is null where the mean size is within the margin. Agreement between methods doesn't show that they're right.", "quantities": [{"quantity": "adsorption energy, in eV", "methods_and_checks": ["Plane-wave PAW DFT, with one adsorbate in a periodic slab's cell. A learned potential proposed the poses, r²SCAN+rVV10 relaxed the best, and the other functionals took its lowest structure, which they relaxed again on metals and left as it was elsewhere, so another form may be lower in them. Each value is for the lowest structure found in which the adsorbate stays whole, counted from the clean slab and the free adsorbate, and is negative for binding. A member that reacted in every start, or in effect in its lowest structure, is missing. Reactions weren't searched for and no barrier was calculated, so a member with no remark on a lower product may be only metastable too. Members can also differ in their cell, as each one's coverage shows, and unlike surfaces in their slab's thickness and in how fully they're ended."], "members": [{"member": "4H-SiC(0001), with one OH on each top Si atom", "note": "1.0 per nm²; no bond to the surface; its class is unchecked against measurements", "r²SCAN+rVV10": -0.5, "rev-vdW-DF2": -0.42, "RPBE-D3": -0.47, "HSE06-D3": -0.53, "ωB97M-V": -0.56}, {"member": "GaN(0001), with OH on three in four of the top Ga atoms and H₂O on the rest", "note": "1.0 per nm²; Mg bonded to the surface's O at 2.04 Å, with 7 Mg–C bonds much stretched, with 2 O–H bonds of the slab opened; counted from a metastable form of the clean slab; its class is unchecked against measurements; its own record has a doubt", "r²SCAN+rVV10": -0.95, "rev-vdW-DF2": -0.8, "RPBE-D3": -1.02, "HSE06-D3": -1.08}], "agreement": {"margin": 0.05, "all methods": {"on_each_member's_sign": {"agree": 2, "disagree": 0}, "on_each_pair's_order": {"agree": 1, "disagree": 0}}, "rev-vdW-DF2 against r²SCAN+rVV10": {"on_each_member's_sign": {"agree": 2, "disagree": 0}, "on_each_pair's_order": {"agree": 1, "disagree": 0}, "mean_difference": 0.115, "mean_absolute_difference_as_percent_of_the_mean_size": 15.9, "mean_absolute_difference_in_changes_between_members_as_percent_of_their_mean_size": 15.6}, "RPBE-D3 against r²SCAN+rVV10": {"on_each_member's_sign": {"agree": 2, "disagree": 0}, "on_each_pair's_order": {"agree": 1, "disagree": 0}, "mean_difference": -0.02, "mean_absolute_difference_as_percent_of_the_mean_size": 6.9, "mean_absolute_difference_in_changes_between_members_as_percent_of_their_mean_size": 22.2}, "HSE06-D3 against r²SCAN+rVV10": {"on_each_member's_sign": {"agree": 2, "disagree": 0}, "on_each_pair's_order": {"agree": 1, "disagree": 0}, "mean_difference": -0.08, "mean_absolute_difference_as_percent_of_the_mean_size": 11.0, "mean_absolute_difference_in_changes_between_members_as_percent_of_their_mean_size": 22.2}}}]}